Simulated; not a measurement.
{"formula": "Ga4GeS7", "space_group": "Pc", "property": "surface energy and band edges", "of": {"face": "(1 0 0)", "terminations": ["S, with Ga at 0.69 Å, S at 0.89 Å and Ga at 1.63 Å beneath it as cut", "S, with Ge at 0.97 Å beneath it as cut"]}, "method": {"name": "r²SCAN on a slab", "program": "dft"}, "notes": ["The cut breaks 2.5 Ga–S (2.22 Å) and 2.5 Ge–S (2.46 Å) bonds per nm², for the two new faces together.", "The slab's two sides differ, so its energy and stress are their means, and any pair of numbers is in the order of the terminations.", "The slab is bare and stoichiometric. A learned potential (PET-OMat) chose its cut.", "The remaining notes are on the crystal's structure and ground state.", "The gap in r²SCAN is typically 20 to 30% too narrow, by our tests."], "caution": "Some of these results are doubtful; see the notes after them.", "structure": {"cell": {"a": 7.221, "b": 6.451, "c": 12.467, "beta": 107.14}, "sites": [["Ga", "2a", 0, 0.0748, 0], ["Ga", "2a", 0.2566, 0.4228, 0.5094], ["Ga", "2a", 0.3794, 0.2497, 0.2459], ["Ga", "2a", 0.5153, 0.0823, 0.0035], ["Ge", "2a", 0.8726, 0.3213, 0.223], ["S", "2a", 0.0976, 0.0572, 0.1937], ["S", "2a", 0.2206, 0.2492, 0.9305], ["S", "2a", 0.3569, 0.4192, 0.6951], ["S", "2a", 0.4866, 0.2566, 0.4415], ["S", "2a", 0.6151, 0.0608, 0.1971], ["S", "2a", 0.7324, 0.2665, 0.95], ["S", "2a", 0.9668, 0.2579, 0.4321]], "relaxed_in": "r²SCAN", "starting_structure": "a guess, made by putting other elements into another crystal's structure, and relaxing or resizing it with learned potentials", "slab": {"atoms": 72, "thickness_A": 20.7, "surface_cell": {"a": 6.45, "b": 12.47, "gamma": 90.0}}}, "values": {"mean_surface_energy_J_per_m2": null, "ionisation_energy_eV": null, "electron_affinity_eV": null}, "ground_state": {"method": "r²SCAN", "program": "dft", "energy_above_hull_meV_per_atom": 7, "magnetic_order": "none"}, "notes_on_the_results": {"notes": ["As cut, the slab has an electric field inside, from a polar cut or from charge that passes between its sides, and it wasn't relaxed. Another termination of this face needn't have one. Such a field tilts a slab's levels, and makes its energy depend on its thickness. So its figures are unreliable, and none is given as a value."], "on_the_method": {"known_error": "None applies, since it gives no value."}}, "run_times": {"this_property": ["The learned potential PET-OMat, first guess at the structure, which DFT may not use (24 atoms): 12 s on 4 vCPUs (AMD EPYC).", "The learned potential PET-OMat, screening and relaxations of candidate slabs, 5 runs: from 71 s (at most 128 atoms, 1 face) to 5.3 min (at most 128 atoms, 15 faces) on 16 vCPUs (AMD EPYC), summing to 14 min.", "r²SCAN relaxation in a fixed cell, 2 runs (6 k-points, cell with vacuum): 53 s (48 atoms, 5 steps) and 92 s (72 atoms, 6 steps) on 16 vCPUs (Intel Xeon).", "r²SCAN single point, 17 runs: from 39 s (48 atoms, 6 k-points, cell with vacuum) to 21 min (120 atoms, 24 k-points, cell with vacuum) on 16 vCPUs (Intel Xeon), summing to 89 min.", "r²SCAN single point, 5 runs: from 47 s (24 atoms, 24 k-points) to 62 s (24 atoms, 32 k-points) on 4 vCPUs (Intel Xeon), summing to 4.7 min.", "r²SCAN single point with band energies (72 atoms, 6 k-points, bands at 17 k-points, cell with vacuum): 2.2 min on 16 vCPUs (Intel Xeon).", "r²SCAN single point with band energies, 2 runs (24 atoms, bands at 1 k-point): 25 s (24 k-points) and 26 s (12 k-points) on 4 vCPUs (Intel Xeon).", "HSE06 single point with band energies (24 atoms, 24 k-points, bands at 2 k-points): 45 s on 32 vCPUs (Intel Xeon).", "HSE06 single point (48 atoms, 2 k-points, cell with vacuum): 66 s on 16 vCPUs (Intel Xeon).", "Together these used 30 vCPU-hours.", "These runs were for 7 cuts of its faces together."]}}